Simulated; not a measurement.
{"reaction": "TiI4 + AlCl3 → TiClI3 + AlCl2I", "what": "Exchange of ligands in the gas: I on Ti changes places with Cl on the Al of AlCl3.", "about": "One reaction of two uncharged molecules in the gas. The first is a precursor for atomic layer or chemical vapour deposition, a fragment of one or the product of its earlier exchanges, and the other a co-reactant, etchant, by-product or radical that it may meet. Such reactions run where doses overlap, and are only analogues of those on a surface. The reaction was listed by rule, so the same pair may react faster in another way, and its molecules may never have been made. Each is taken as a monomer, though some, such as BH3 and many of Al's, dimerise. Formulas show which atoms are joined, and no multiple bonds.", "method": {"program": "PySCF 2.15.1, in Gaussian basis sets with density fitting. Elements beyond Kr have scalar-relativistic core potentials, and lighter ones no relativity.", "search": "The learned potential OrbMol-v2 searched each molecule's shapes, conformers and spins. It sought the path from random guesses with the bonds half made, and by drawing the free molecules together, and followed each saddle down on both sides. Isomers of one complex are taken to interconvert freely.", "structures": "The lowest few forms of each molecule and the lowest path's saddles were relaxed in ωB97X-D3(BJ), in def2-TZVP with def2-SVP on C and H. So were that path's intermediates, and the reactants' complex and the deepest one where the potential binds them by over 34 kJ/mol, in one whole spin. That functional also gave the harmonic vibrations (by finite differences), the dipoles, the Mayer bond orders and the Hirshfeld charges, whose free atoms are spherical, spin-restricted Hartree–Fock ones.", "energies": "Single points on those structures in def2-TZVPD, with no counterpoise correction. ωB97M-V is the main method, and each molecule has the spin that is lowest in it. Open shells are unrestricted, and so is a singlet saddle, pair's complex or molecule with a partly filled d shell, where ωB97X-D3(BJ) finds that lower. Those states were tested for stability only in that functional, from which the others start. The d⁰ molecules of Cr, Ru and Os were tested too, unless a doubt says otherwise, but are taken as open shells only where all four functionals prefer that by 8 kJ/mol or more, since exact exchange favours it. Other singlet molecules are restricted and untested. r²SCAN has no exact exchange, and usually puts barriers too low. Spin–orbit coupling is left out, but for the levels of free O, OH and halogen atoms, which are from separate first-order PBE0 runs in our DFT code.", "CCSD(T)": "On restricted Hartree–Fock orbitals with a frozen core, in def2-TZVPP, plus MP2's change on going to def2-QZVPP. It isn't extrapolated to a complete basis. Transition metals' outer s and p shells, and the d shells of Ga to Br and In to I, are correlated in these valence bases with no counterpoise correction, which overbinds their saddles and complexes (by up to 26 kJ/mol, or 39%, in a few tests in MP2).", "thermal_terms": "Ideal gases at 1 bar, of rigid rotors with unscaled harmonic vibrations, each in one conformer. The entropy of modes under about 100 cm⁻¹ is damped by Grimme's formula. All the methods share these terms.", "rates": "Transition-state theory from the free reactants over each saddle, with Eckart's tunnelling. That is in series with their meeting, as hard spheres 5 Å across, and with the products' parting, by detailed balance with such a meeting (or for a single product, with its falling apart at kT/h). They're forward rates, in the limit of high pressure, with any complex in a steady state. An error of 10 kJ/mol changes one eightfold at 300 °C. The shared entropies' error can be tenfold too, and isn't in the spread."}, "known_errors": ["Against measurements on small molecules, ωB97M-V missed three of our five marks. Its reaction enthalpies are off by 7 kJ/mol on average (8%) in 27 cases with no transition metal, which passed, and by 20 (24%) in 14 with one, which missed. Its 16 rates of abstraction are off threefold on average, which passed. Its 12 other rates are off twentyfold, and their changes between like cases by 106%, which missed. The worst are its only two of transition metals: Ti(NMe2)4 with NH3 is ten million times too slow, for no known reason, and Fe(CO)4 with H2, which changes spin, 20,000 times too fast. Its 20 activation energies are off by 7 kJ/mol (42%), which missed. In that order CCSD(T), which lacks that Ti case, is off by 6%, 16%, elevenfold, eightfold and 21%. Four more cases have no calculated rate. Nearly all the rates are of silanes and germanes, and none is of Mo, W, Ru, Rh or Ir, nor of an exchange between centres, a silylation, an addition to an oxo or a transfer of O.", "In 47 random cases with a rate, most of them small, a separate search from other random starts gave one over ten times higher in 1 (2%), by 300,000 times, and over ten times lower in 2.", "DFT refines only the potential's lowest saddle for a stage, unless that fails. "], "molecules": {"TiI4": {"spin": "singlet", "reacting_bonds": ["Ti–I 2.49 Å, order 1.33"], "dipole_D": 0.0, "symmetry_number": 12}, "AlCl3": {"spin": "singlet", "reacting_bonds": ["Al–Cl 2.07 Å, order 1.27"], "charges_e": ["Al +0.54"], "dipole_D": 0.0, "symmetry_number": 6}, "TiClI3": {"spin": "singlet", "reacting_bonds": ["Ti–Cl 2.15 Å, order 1.23"], "dipole_D": 0.54, "symmetry_number": 3}, "AlCl2I": {"spin": "singlet", "reacting_bonds": ["Al–I 2.42 Å, order 1.29"], "charges_e": ["Al +0.47"], "dipole_D": 0.6, "symmetry_number": 2}}, "reaction_enthalpy_at_298_K_kJ_mol": {"ωB97M-V": -0.5, "PBE0-D3(BJ)": 1.2, "r²SCAN-D4": 2.2, "CCSD(T)": 9.1, "range": "9.6 kJ/mol, of values near zero", "signs": "too near zero to tell"}, "of_which_zero_point_kJ_mol": 0.0, "reaction_entropy_at_298_K_J_mol_K": 26.7, "ωB97M-V_reaction_free_energy_at_1_bar_kJ_mol": {"100 °C": -10.6, "200 °C": -13.5, "300 °C": -16.5, "400 °C": -19.5}, "paths": [{"whole_spin": "singlet", "tries": 192, "path": "The lowest that one search found. A lower one may exist.", "another_search": "Those tries were in two searches, of which the other gave a path that DFT didn't confirm whole.", "stages": [{"no_barrier": "On the potential the free reactants can fall together into an intermediate with both the old and the new bonds with no barrier. ωB97X-D3(BJ) single points at 20 places on that approach, from +2 to -91 kJ/mol over those molecules in their lowest spins, show none over 4 kJ/mol, though one between two of them wouldn't show, and that functional and basis tend to bind more than ωB97M-V does."}, {"no_barrier": "On the potential the free products can fall together into an intermediate with both the old and the new bonds with no barrier. ωB97X-D3(BJ) single points at 20 places on that approach, from +2 to -98 kJ/mol over those molecules in their lowest spins, show none over 4 kJ/mol, though one between two of them wouldn't show, and that functional and basis tend to bind more than ωB97M-V does."}], "lowest_complexes_found": [{"what": "an intermediate with both the old and the new bonds", "enthalpy_over_the_free_reactants_at_298_K_kJ_mol": {"ωB97M-V": -47.1, "PBE0-D3(BJ)": -57.1, "r²SCAN-D4": -40.1, "range": "17.0 kJ/mol, 35% of their mean size", "signs": "agree"}, "entropy_at_298_K_J_mol_K": -153.3, "parting": ["Ti–I 2.74 Å, order 0.77", "Al–Cl 2.21 Å, order 0.78"], "forming": ["Ti–Cl 2.51 Å, order 0.57", "Al–I 2.57 Å, order 0.72"], "charge_on_the_first_reactants_atoms_e": 0.14}, {"what": "the products' complex", "enthalpy_over_the_free_reactants_at_298_K_kJ_mol": {"ωB97M-V": -53.0, "PBE0-D3(BJ)": -60.5, "r²SCAN-D4": -47.3, "range": "13.2 kJ/mol, 25% of their mean size", "signs": "agree"}, "entropy_at_298_K_J_mol_K": -158.4, "parting": ["Ti–I 4.73 Å, order 0.00", "Al–Cl 2.22 Å, order 0.74"], "forming": ["Ti–Cl 2.46 Å, order 0.61", "Al–I 2.44 Å, order 1.23"], "other_bonds_between_the_two": ["Ti–Cl 2.47 Å, order 0.60"], "charge_on_the_first_reactants_atoms_e": -0.01}]}], "rates": {"no_saddle": "The methods enter only by the reaction's free energy, so their agreement says nothing of the rate's error.", "°C": [100, 200, 300, 400], "log10_rate_constant_cm3_per_molecule_and_s": {"ωB97M-V": [-9.7, -9.6, -9.6, -9.6], "PBE0-D3(BJ)": [-9.7, -9.6, -9.6, -9.6], "r²SCAN-D4": [-9.7, -9.7, -9.6, -9.6], "CCSD(T)": [-9.9, -9.8, -9.7, -9.6], "range": [0.2, 0.2, 0.1, 0.0]}, "ωB97M-V_log10_chance_per_collision": [0.0, 0.0, 0.0, 0.0], "ωB97M-V_limited_at_300_°C_by": "the reactants' meeting, so this is only a ceiling, and the need to line up can make the real rate far lower"}, "doubts": ["Some of these results are doubtful; see the notes after them."], "notes_on_the_results": {"doubts": ["TiI4 didn't converge in PW6B95-D3(BJ).", "TiClI3 didn't converge in PW6B95-D3(BJ)."]}, "run_times": ["search over shapes, conformers and spins, with the learned potential OrbMol-v2, 4 runs (4 to 5 atoms): 13 to 19 s each on 4 vCPUs (AMD EPYC).", "ωB97X-D3(BJ) relaxations and vibrations, and single points in four functionals, in PySCF, 3 runs (4 to 5 atoms): 58 to 1,523 s each on 8 vCPUs (AMD EPYC, Intel Xeon).", "ωB97X-D3(BJ) relaxations and vibrations, and single points in four functionals, in PySCF (4 atoms): 68 s on 4 vCPUs (AMD EPYC).", "search for a reaction's path, with the learned potential OrbMol-v2, 2 runs (9 atoms): 235 to 301 s each on 16 vCPUs (AMD EPYC).", "ωB97X-D3(BJ) saddle search and vibrations, and single points in four functionals, in PySCF (9 atoms): 6,461 s on 16 vCPUs (AMD EPYC).", "ωB97X-D3(BJ) single points along a path, in PySCF, 3 runs (9 atoms): 801 to 1,071 s each on 16 vCPUs (AMD EPYC, Intel Xeon).", "ωB97X-D3(BJ) relaxation of a complex, its vibrations, and single points in four functionals, in PySCF, 5 runs (9 atoms): 1,610 to 3,006 s each on 16 vCPUs (AMD EPYC, Intel Xeon).", "CCSD(T) in a triple-zeta basis, and MP2 in that and a quadruple-zeta one, in PySCF, 2 runs (5 atoms): 1,306 to 2,501 s each on 16 vCPUs (AMD EPYC).", "CCSD(T) in a triple-zeta basis, and MP2 in that and a quadruple-zeta one, in PySCF (4 atoms): 81 s on 4 vCPUs (AMD EPYC).", "CCSD(T) in a triple-zeta basis, and MP2 in that and a quadruple-zeta one, in PySCF (4 atoms): 86 s on 8 vCPUs (Intel Xeon)."]}